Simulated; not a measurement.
{"formula": "Fr3MoS4", "space_group": "Pmmn", "property": "orbital make-up of the electronic states", "method": {"name": "r²SCAN+rVV10, with Löwdin's projections of the states", "program": "our DFT code", "known_error": "In our tests on 61 crystals, our DFT code and VASP agreed within 0.05 eV on a centre and 1 point on a share nine times in ten, but another choice of orbitals often changes a share by 10 to 60% of itself, and typically moves a centre by 0.1 eV, or by 0.3 for an early metal's d and 0.7 for a metal's p."}, "notes": ["Our DFT code projects the states on free atoms' orbitals, made orthogonal by Löwdin's method, and our own script averages over energy, so counts and shares are approximate.", "A shell's centre is the mean energy of the middle 80% of its filled states, over all its element's atoms, and its marks are the means around their 10% and 90% points. Its count includes its share of the bonds, so a formally empty shell has one too.", "Energies are from the Fermi level, and states are counted down to −17 eV. A shell may have gaps between its marks, so its centre is a mean and needn't be a level. Weight in a distant band can pull a mark far out, and the centre too.", "Densities of states are of both spins, and are converged to about 5%, except beside narrow peaks and in dips. Those at the Fermi level are averaged over about 0.1 eV, so beside a steep edge they take in its tail.", "The empty d shell of Fr isn't projected on, though those of Ca, Sr and Ba are. So the other atoms' figures take in part of that weight, and can read up to about a fifth higher than they would beside one of those three.", "The rest of the states lies in shells that aren't named, such as most elements' outer s, or in no orbital, as between the atoms. Most metals' empty p shells aren't projected on, so their neighbours' counts and shares take in part of that weight.", "The values leave out spin–orbit coupling.", "The remaining notes are on the crystal's structure and ground state.", "Nearly all the compounds of Fr from which the hull is built are copies of like elements' compounds, so a missing competing phase is likelier than usual.", "r²SCAN+rVV10 can give a metal moments that are too large, or that the real one lacks, and can choose the wrong order."], "caution": "The crystal's structure or ground state is in some doubt; see the notes after the results.", "structure": {"origin_choice": 2, "cell": {"a": 6.83, "b": 11.267, "c": 7.472}, "sites": [["Fr", "2a", 0.25, 0.25, 0.086], ["Fr", "4e", 0.25, 0.5024, 0.6871], ["Mo", "2b", 0.25, 0.75, 0.3049], ["S", "4e", 0.25, 0.5824, 0.1423], ["S", "4f", 0.0092, 0.25, 0.5153]], "relaxed_in": "r²SCAN+rVV10", "starting_structure": "a guess, made by putting other elements into another crystal's structure, with its cell estimated from like compounds, by learned potentials and a fit to DFT's volumes"}, "values": {"filled_shells": {"Mo 4d": {"electrons_per_atom": 4.9, "centre_eV": null, "lower_mark_eV": null, "upper_mark_eV": -1.8}, "S 3p": {"electrons_per_atom": 4.8, "centre_eV": -3.39, "lower_mark_eV": -4.7, "upper_mark_eV": -2.2}}, "states_at_the_fermi_level_per_eV_per_atom": 0.4, "mean_states_per_eV_per_atom_in_ranges_from_the_fermi_level": {"−1.5 to 0 eV": 0.083, "−0.3 to 0 eV": 0.41, "0 to 0.3 eV": 0.37, "0 to 1.5 eV": 0.51}, "shares_at_the_fermi_level_percent": {"Mo 4d": 49, "S 3p": 41, "the rest": 10}, "states_at_the_fermi_level_per_eV_per_atom_of_its_element": {"Mo 4d": 1.58, "S 3p": 0.33}}, "ground_state": {"method": "r²SCAN+rVV10", "program": "our DFT code", "energy_above_hull_meV_per_atom": 0, "magnetic_order": "ferromagnetic", "kind_of_order_is_decided_in_this_method": false}, "notes_on_the_results": {"notes": ["Part of Mo 4d lies far down, among the s bands, which pull its lower mark down to −8.5 eV, and can pull its centre too, which comes out at −4.30 eV, so neither is given as a value.", "Within 1.5 eV of the Fermi level the density of states, per eV and atom and averaged over about 0.1 eV, is highest (1.11) at +1.40 eV. Unaveraged, it is under 0.002, as in a gap or a very light band, from about −1.77 to −0.37 eV.", "The remaining notes are on the crystal's structure and ground state.", "The crystal's relaxation began in space group Pmn2_1 with 16 atoms in the primitive cell, and ended within 0.03 Å of the higher symmetry of space group Pmmn.", "The magnetic order is undecided, since the lowest states are too close to rank with confidence."]}, "run_times": {"this_property": ["Our DFT code, r²SCAN+rVV10 single point with density of states (16 atoms, 100 k-points, 540-point k-mesh for the density of states, spin-polarised): 2.9 min on 16 vCPUs (AMD EPYC)."]}}